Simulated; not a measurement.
{"property": "migration barrier, by several methods", "host": "SiGe", "host_structure": "ordered zinc-blende", "defect": "interstitial Sb", "charge": 1, "unpaired_electrons": 0, "definition": "The highest point of the lowest path that was found on which the guest can travel without end in at least one direction, counted from the defect's lowest form (a form is a relaxed local minimum), at a fixed charge and spin. As for diffusion in equilibrium, the path needn't pass through that form, though a guest that starts there has to get out of it first. The guest may take a host atom's site while that atom stays beside it (within 3.3 Å for the lowest form, unless the path has a lower one, and about 4.7 Å on the way, or 0.3 Å more in the larger cell). It leaves out the energy to form the defect, and any trapping at others. That path is r²SCAN's, for travel in all three dimensions. A rough first look in r²SCAN tried the charges +3, +1, 0 and −1. This one was taken as the lowest of those over part of the gap. It needn't be the stable one at a given Fermi level.", "in_every_method": "The structures are r²SCAN's, in fixed supercells on the host's r²SCAN lattice, and the other methods' values are at those. A method shares the doubts of those that it builds on. There is no zero-point, thermal or spin–orbit term, and the two functionals have no added dispersion term. The values are for supercells with no spin polarisation, and a state with opposite moments on two parts of the defect can be lower. A charged cell has a uniform background, and no correction, which would nearly cancel in a barrier.", "check_against_measurements": "The measured barriers were of guests and vacancies, mostly in silicon, all under 2.1 eV, and none of a halogen. RPA+ and CCSD(T) came no nearer than r²SCAN. The search can miss a lower form or path, which no later method would mend, and a measured barrier can include trapping or be along a harder direction.", "methods": [{"method": "r²SCAN", "program": "dft", "how": "Plane-wave PAW DFT, on the host's r²SCAN lattice, with the supercell fixed and all atoms free. Forms were relaxed from many starts and joined by climbing-image elastic bands, in r²SCAN at 420 eV, in 64 sites with 2×2×2 k-points. The search then went on from its low forms and hops in 216 sites with one mean-value k-point. In all it took 268 relaxations and 200 bands in r²SCAN. r²SCAN's barrier is from single points on the deciding structures, at 520 eV with 2×2×2 k-points. Those runs were made earlier, and aren't among the times below.", "known_error": "It missed 20 measured barriers in covalent semiconductors by 0.11 eV on average (at worst 0.75 too low).", "doubts": ["Some of these results are doubtful; see the notes after them."], "barrier_eV": 0.99, "notes_on_the_results": {"doubts": ["In r²SCAN a form with the displaced host atom further from the guest, or the host further rearranged, lies up to 0.2 eV below the lowest compact form. It isn't the zero here, so the barrier may be too low by that much, or the defect may break up before it travels.", "In r²SCAN the search met a form with two or more host atoms on other elements' sites, 1.3 eV under the path's top. It doesn't follow such forms, and a path through them could be lower."]}}, {"method": "HSE06", "program": "dft", "how": "r²SCAN's value, plus the change from r²SCAN to HSE06 in self-consistent single points, in 64 sites at 520 eV with 2×2×2 k-points.", "known_error": "It missed 20 measured barriers in covalent semiconductors by 0.14 eV on average (at worst 0.76 too low).", "barrier_eV": 1.07}, {"method": "RPA+ on r²SCAN's orbitals", "program": "dft", "how": "r²SCAN's value, plus the change from r²SCAN to exact exchange with random-phase correlation and a local short-range correction, evaluated once on r²SCAN's orbitals. That is for the whole cell of 64 sites at 500 eV, without the cores' correlation, at the one k-point (½, ½, 0).", "known_error": "It missed 19 measured barriers in covalent semiconductors by 0.11 eV on average (at worst 0.78 too low). Another k-point moved its change by up to 0.24 eV in a test with a small gap, and by 0.03 or less in four others.", "barrier_eV": 0.99, "each_run_with_its_scf": ["23.0 minutes on 32 vCPUs, with 18 GiB", "15.3 minutes on 32 vCPUs, with 18 GiB"]}, {"method": "RPA+ on HSE06's orbitals", "program": "dft", "how": "HSE06's value, plus the change from HSE06 to exact exchange with random-phase correlation and a local short-range correction, evaluated once on HSE06's orbitals. That is for the whole cell of 64 sites at 500 eV, without the cores' correlation, at the one k-point (½, ½, 0).", "known_error": "It missed 20 measured barriers in covalent semiconductors by 0.11 eV on average (at worst 0.77 too low). Other k-points moved its change by up to 0.05 eV in five hops in Si and Ge.", "barrier_eV": 1.01, "each_run_with_its_scf": ["22.5 minutes on 32 vCPUs, with 24 GiB", "27.1 minutes on 32 vCPUs, with 24 GiB"]}, {"method": "CCSD(T) embedded in RPA+", "program": "dft", "how": "The value in RPA+ on HSE06's orbitals, plus the change when coupled cluster with singles, doubles and perturbative triples replaces it for 86 electrons on and around 1 Sb, 4 Ge and 2 Si, in the same cell and at the same k-point. It keeps about 8 to 11 virtual natural orbitals for each occupied one, with an MP2 correction for more. The rest of the crystal stays in RPA+.", "known_error": "It missed 20 measured barriers in covalent semiconductors by 0.11 eV on average (at worst 0.73 too low). A larger region or more virtual orbitals moved it by up to 0.03 eV in five simple closed-shell hops.", "doubts": ["Some of these results are doubtful; see the notes after them."], "barrier_eV": 1.0, "each_run_with_its_scf_and_rpa": ["103.9 minutes on 60 vCPUs, with 91 GiB", "104.3 minutes on 60 vCPUs, with 92 GiB"], "notes_on_the_results": {"doubts": ["The region's orbitals weren't clearly set apart from the rest in both structures, so the two regions may not be alike.", "The program warned of embedding_orbital_count_uncertain, as given below."]}}], "warnings_in_those_runs": {"correlation_precision": "With these settings, the correlated method runs partly below double precision.", "embedding_orbital_count_uncertain": "The ccsd_t region doesn't have a well-defined number of occupied orbitals, so its energy can jump between runs."}, "structures": {"about": "r²SCAN's places in the smaller cell, in Å, of the atoms near the change, at the minimum and then at the saddle, where like atoms are paired by nearness. The saddle needn't lie beside the minimum, so the arrows needn't show a single hop, and an atom's periodic image may be nearer to the guest than the place that is shown. A star marks CCSD(T)'s region.", "unit_cell_ang": [[5.545, 0.0, 0.0], [0.0, 5.545, 0.0], [0.0, 0.0, 5.545]], "supercell_ang": [[0.0, 0.0, 11.09], [11.09, 0.0, 0.0], [0.0, 11.09, 0.0]], "atoms": ["Sb* 0.00 0.00 0.00 → 0.73 -1.04 0.25", "Ge* -0.25 1.87 1.86 → 0.20 1.26 1.15", "Ge* -0.95 2.42 -0.78 → -0.91 2.37 -0.65", "Si* 2.27 -0.75 -0.75 → 2.87 -0.75 -0.82", "Ge* 2.10 2.33 2.32 → 2.06 2.29 2.28", "Ge* -0.95 -0.78 2.41 → -0.99 -0.55 2.46", "Si* 0.71 -2.02 -2.02 → 0.49 -2.05 -2.09", "Si -2.16 0.90 3.64 → -2.28 0.91 3.74", "Si -2.17 3.65 0.90 → -2.19 3.66 0.83", "Si 0.71 3.72 3.72 → 0.63 3.65 3.63", "Ge -0.74 -3.35 -0.59 → -0.86 -3.46 -0.61", "Si -2.22 -2.03 0.79 → -2.17 -1.98 0.85", "Si -2.22 0.80 -2.03 → -2.16 0.82 -1.96", "Si 3.45 -1.98 0.83 → 3.70 -2.11 0.83", "Ge -0.73 5.03 2.26 → -0.75 5.00 2.21", "Ge -0.73 2.27 5.03 → -0.76 2.25 5.00", "Ge 2.02 -3.34 2.19 → 2.03 -3.30 2.17"]}, "run_times": ["r²SCAN single point, in the DFT code, 2 runs (65 atoms): 26 s each on 16 vCPUs (AMD EPYC).", "HSE06 single point, in the DFT code, 2 runs (65 atoms): 110 to 115 s each on 16 vCPUs (AMD EPYC).", "RPA+ single point on r²SCAN's orbitals, in the DFT code, 2 runs (65 atoms): 921 to 1,382 s each on 32 vCPUs (AMD EPYC).", "RPA+ single point on HSE06's orbitals, in the DFT code, 2 runs (65 atoms): 1,353 to 1,631 s each on 32 vCPUs (AMD EPYC).", "CCSD(T) within RPA+ single point on HSE06's orbitals, in the DFT code, 2 runs (65 atoms): 6,238 to 6,262 s each on 60 vCPUs (Intel Xeon)."]}